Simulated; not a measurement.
{"property": "how strain changes a point defect's energies", "host": "zinc-blende ZnTe", "formula": "ZnTe", "defect": "Ti on a site of Zn", "symbol": "Ti_Zn", "method": "Plane-wave PAW DFT, in a supercell of 256 sites with one k-point away from Γ, Gaussian smearing of 0.01 eV and no symmetry, at 0 K and without vibrations, dispersion or spin–orbit coupling. Each charge starts from its own lowest site, structure and spin, which a search of many sites, rebonded shapes and random moves had found in r²SCAN and HSE06, without strain. Other low shapes or spins were tried again here, and any that came lower was taken. HSE06 relaxed the atoms to 0.005 eV/Å without strain, and to 0.01 at each strain of the series. DD-r²SCAN and r²SCAN each moved the atoms again, without strain. Each method has its own lattice and elastic constants, and its cutoff's middle is 390 eV in HSE06, 450 eV in DD-r²SCAN and 450 eV in r²SCAN. DD-r²SCAN is a dielectric-dependent global hybrid on r²SCAN, whose 12.7% of exact exchange is the inverse of r²SCAN's optical permittivity. G₀W₀ gives only the slope of the host's gap, on r²SCAN's orbitals and lattice and among 6×6×6 k-points. Each relaxed cell was searched for lower electronic states, with an open shell's net spin held. A strained one starts from the unstrained structure and magnetic order, so another form may come lower under strain. Dipoles come from the stress less the perfect supercell's, averaged over the defect's own symmetry. Charged formation energies have Kumagai and Oba's correction, with r²SCAN's static permittivity and its slope in the strain. Their dipoles take the band edge's own slope, in place of the program's estimated offset.", "known_error": "Against measurements, and as a share of their mean size, HSE06 missed the volumes of 12 dopants in Si, Ge, GaAs and diamond by 20% on average, the pressure shifts of 16 levels in Si, Ge, GaAs and InP by 19%, and the traceless dipoles of 6 defects in Si and diamond by 26%, with every clear sign right. Most of those levels' shifts are largely the band's own. No other host was checked, and so no oxide or nitride.", "definitions": "Strain and stress are positive in tension. The conventional cell's a lies along x and its b in the plane of x and y, and tensors are listed as xx, yy, zz, yz, xz and xy. The elastic dipole is minus the formation energy's slope in the strain, with the atoms' chemical potentials fixed. The relaxation volume is that energy's slope in the pressure, where 1 Å³ is 6.24 meV/GPa. It's the crystal's change of volume at a fixed number of sites. An atom's listed neighbours are only its nearest, and may leave out bonds that are over about a tenth longer. A charged defect's values depend on where its electrons go, and have the Fermi level tied to the valence band's top unless they name the conduction band. Where a strain splits either edge, dipoles and slopes take its mean, while the series takes the highest valence state and the lowest conduction one. Under biaxial strain the crystal is a film on the named plane with a free face, and under uniaxial stress a bar along the named direction with free sides, both by linear elasticity. Slopes are for the printed orientation under each equivalent plane or direction. The series takes at each sign the one that lowers the energy most, as if the defect could turn. Each charge is oriented and turned by itself, so the difference of two charges' printed slopes needn't be a level's.", "notes": [], "host_crystal": {"space_group": "F-43m", "a_b_c_Å": {"HSE06": [6.146, 6.146, 6.146], "DD-r²SCAN": [6.111, 6.111, 6.111], "r²SCAN": [6.114, 6.114, 6.114]}, "volume_per_atom_Å3": {"HSE06": 29.02, "DD-r²SCAN": 28.53, "r²SCAN": 28.57}, "bulk_modulus_GPa": {"HSE06": 48, "DD-r²SCAN": 51, "r²SCAN": 50}, "elastic_constants_in_HSE06_GPa": {"C11": 69, "C12": 37, "C44": 32}, "band_gap_eV": {"HSE06": 2.16, "DD-r²SCAN": 2.5, "r²SCAN": 1.8}, "gap_under_pressure_meV_per_GPa": {"HSE06": 109.3, "DD-r²SCAN": 105.4, "r²SCAN": 101.0, "G₀W₀": 112.7}, "dipole_to_add_per_unit_charge_for_the_conduction_band_in_HSE06_eV": [5.2, 5.2, 5.2, 0.0, 0.0, 0.0]}, "states": [{"charge": 1, "net_spin_μB": 1, "structure_in_HSE06": {"point_group_within_0.04_Å": "-42m", "in_words": "One Ti has 4 Te at 2.71 Å, and lies on a site of Zn, which in the perfect crystal has 4 neighbours at a mean 2.66 Å. The largest moments, in μB, are 0.99 on Ti.", "nearest_atoms_Å": ["Ti 0.00 0.00 0.00", "Te -1.59 -1.55 -1.55", "Te 1.59 1.55 -1.55", "Te 1.59 -1.55 1.55", "Te -1.59 1.55 1.55"]}, "Bader_charges_and_volumes_in_HSE06": "Ti +1.50 e and 14.3 Å³; the perfect host's Te -0.64 e and 41.0 Å³; the perfect host's Zn +0.64 e and 17.0 Å³", "elastic_dipole_eV": {"HSE06": [4.2, 3.4, 3.4, 0.0, 0.0, 0.0], "DD-r²SCAN": [4.7, 3.8, 3.8, 0.0, 0.0, 0.0], "r²SCAN": [4.5, 3.7, 3.7, 0.0, 0.0, 0.0]}, "relaxation_volume_Å3": {"HSE06": 12.5, "DD-r²SCAN": 13.0, "r²SCAN": 12.8}, "relaxation_volume_with_the_Fermi_level_at_the_conduction_band_Å3": {"HSE06": 30.0, "DD-r²SCAN": 29.9, "r²SCAN": 28.9}, "slopes_of_the_formation_energy": {"meV_per_%_of_biaxial_strain": {"(0 0 1), (0 1 0)": {"HSE06": -40, "DD-r²SCAN": -44, "r²SCAN": -42}, "(1 0 0)": {"HSE06": -23, "DD-r²SCAN": -25, "r²SCAN": -25}}, "meV_per_%_of_strain_under_uniaxial_stress": {"[1 1 0], [1 -1 0], [1 0 -1], [1 0 1]": {"HSE06": -20, "DD-r²SCAN": -22, "r²SCAN": -21}, "[0 1 1], [0 1 -1]": {"HSE06": -11, "DD-r²SCAN": -13, "r²SCAN": -12}}}}, {"charge": 0, "net_spin_μB": 2, "structure_in_HSE06": {"point_group_within_0.04_Å": "-43m", "in_words": "One Ti has 4 Te at 2.78 Å, and lies on a site of Zn, which in the perfect crystal has 4 neighbours at a mean 2.66 Å. The largest moments, in μB, are 1.76 on Ti.", "nearest_atoms_Å": ["Ti 0.00 0.00 0.00", "Te -1.60 -1.61 -1.60", "Te 1.60 1.60 -1.60", "Te 1.60 -1.60 1.60", "Te -1.60 1.60 1.60"]}, "Bader_charges_and_volumes_in_HSE06": "Ti +1.27 e and 16.4 Å³", "elastic_dipole_eV": {"HSE06": [3.3, 3.3, 3.3, 0.0, 0.0, 0.0], "DD-r²SCAN": [3.6, 3.6, 3.6, 0.0, 0.0, 0.0], "r²SCAN": [3.3, 3.3, 3.3, 0.0, 0.0, 0.0]}, "relaxation_volume_Å3": {"HSE06": 11.1, "DD-r²SCAN": 11.5, "r²SCAN": 10.6}, "slopes_of_the_formation_energy": {"meV_per_%_of_biaxial_strain": {"(0 0 1), (0 1 0), (1 0 0)": {"HSE06": -30, "DD-r²SCAN": -33, "r²SCAN": -30}}, "meV_per_%_of_strain_under_uniaxial_stress": {"[1 1 0], [1 -1 0], [1 0 -1], [0 1 1], [0 1 -1], [1 0 1]": {"HSE06": -15, "DD-r²SCAN": -17, "r²SCAN": -15}}}}], "levels": [{"transition": "(+1/0)", "above_the_valence_band_eV": {"HSE06": 0.65, "DD-r²SCAN": 0.68, "r²SCAN": 0.53}, "growth_of_its_distance_from_the_valence_band_meV_per_GPa": {"HSE06": -9, "DD-r²SCAN": -9, "r²SCAN": -14}, "growth_of_its_distance_from_the_conduction_band_meV_per_GPa": {"HSE06": 118, "DD-r²SCAN": 115, "r²SCAN": 115}}], "agreement_of_the_methods": "Each of the defect's volumes and slopes has 3 methods. Of the 11 that aren't close to zero, they agree on every sign, and their range is a median 9% of the largest size. They agree on the order of the charges' volumes.", "series_in_HSE06": {"hydrostatic_pressure": {"volume_change_%": [-1.5, 0.0, 1.5], "pressure_GPa": [0.74, 0.0, -0.69], "band_gap_eV": [2.234, 2.156, 2.078], "charge_+1": {"change_in_formation_energy_meV": [57, 0, -54], "the_same_at_the_conduction_band_meV": [135, 0, -132], "mean_distance_from_Ti_to_its_4_nearest_Te_Å": [2.699, 2.71, 2.72]}, "charge_0": {"change_in_formation_energy_meV": [50, 0, -48], "mean_distance_from_Ti_to_its_4_nearest_Te_Å": [2.765, 2.779, 2.793]}, "(+1/0)_above_the_valence_band_eV": [0.64, 0.646, 0.652]}, "biaxial_strain_on_(0 0 1)_unless_another_is_named": {"strain_%": [-2.0, -1.0, 0.0, 1.0, 2.0], "stress_GPa": [-1.41, -0.68, 0.0, 0.64, 1.24], "volume_change_per_unit_strain": 0.93, "band_gap_eV": [2.187, 2.174, 2.156, 2.055, 1.957], "rise_of_the_valence_top_beyond_its_mean_slope_meV": [60, 29, 0, 51, 98], "what_spin–orbit_coupling_would_add_to_that_rise_meV": [3, 2, 0, -24, -44], "charge_+1": {"plane": ["(1 0 0)", "(1 0 0)", null, "(0 0 1)", "(0 0 1)"], "change_in_formation_energy_meV": [98, 50, 0, 9, 9], "the_same_at_the_conduction_band_meV": [129, 68, 0, -92, -189], "mean_distance_from_Ti_to_its_4_nearest_Te_Å": [2.699, 2.704, 2.71, 2.716, 2.723]}, "charge_0": {"change_in_formation_energy_meV": [55, 29, 0, -32, -65], "mean_distance_from_Ti_to_its_4_nearest_Te_Å": [2.764, 2.771, 2.779, 2.787, 2.796]}, "(+1/0)_above_the_valence_band_eV": [0.604, 0.626, 0.646, 0.606, 0.572]}, "uniaxial_stress_along_[1 1 0]_unless_another_is_named": {"strain_%": [-1.0, 0.0, 1.0], "stress_GPa": [-0.66, 0.0, 0.64], "volume_change_per_unit_strain": 0.46, "band_gap_eV": [2.129, 2.156, 2.106], "rise_of_the_valence_top_beyond_its_mean_slope_meV": [48, 0, 25], "what_spin–orbit_coupling_would_add_to_that_rise_meV": [-22, 0, -2], "charge_+1": {"direction": ["[0 1 1]", null, "[1 1 0]"], "change_in_formation_energy_meV": [58, 0, 4], "the_same_at_the_conduction_band_meV": [32, 0, -46], "mean_distance_from_Ti_to_its_4_nearest_Te_Å": [2.707, 2.71, 2.713]}, "charge_0": {"change_in_formation_energy_meV": [14, 0, -16], "mean_distance_from_Ti_to_its_4_nearest_Te_Å": [2.775, 2.779, 2.783]}, "(+1/0)_above_the_valence_band_eV": [0.602, 0.646, 0.627]}}, "run_times": ["HSE06 relaxation and search for lower states of the perfect supercell, in the DFT code (256 atoms): 110 s on one H100.", "HSE06 relaxation and search for lower states, in the DFT code, 2 runs (256 atoms): 136 to 319 s each on one H100.", "HSE06 relaxations and searches for lower states under strain of the perfect supercell, in the DFT code, 5 runs (256 atoms): 213 to 430 s each on one H100.", "HSE06 relaxations and searches for lower states under strain, in the DFT code, 2 runs (256 atoms): 940 to 2,269 s each on one H100.", "r²SCAN relaxation and search for lower states of the perfect supercell, in the DFT code (256 atoms): 494 s on 32 vCPUs (AMD EPYC).", "r²SCAN relaxation, in the DFT code, 2 runs (256 atoms): 598 to 631 s each on 32 vCPUs (AMD EPYC 9755, Intel Xeon 6975P-C).", "DD-r²SCAN relaxation and search for lower states of the perfect supercell, in the DFT code (256 atoms): 155 s on one H100.", "DD-r²SCAN relaxation and search for lower states, in the DFT code, 2 runs (256 atoms): 183 to 377 s each on one H100.", "r²SCAN relaxation and search for lower states, in the DFT code, 2 runs (256 atoms): 1,231 to 3,820 s each on 32 vCPUs (AMD EPYC 9755)."]}